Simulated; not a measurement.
{"series": "Diffusion of Sn along interfaces of Mo (bcc)", "what_changes": "the liner or cap", "about": "These values are gathered from the members' own records, and the series may have further members that aren't given here. A pair of members is compared in the methods that have both. The methods disagree on it if two put it in opposite orders, each by more than any stated margin, and it's otherwise too close to tell if one is within that margin. Signs are counted likewise. A percentage is null where the mean size is within the margin. Agreement between methods doesn't show that they're right.", "quantities": [{"quantity": "activation energy in the easiest direction, in eV", "methods_and_checks": ["r²SCAN forms and saddles in the DFT code, from a learned potential's search, with the other methods as single points on those structures, scaled to their own lattices. They're at 0 K, with one defect in a small periodic cell. Each activation energy counts from the lowest state in its own cell, so an interface that binds the mover can have a higher one than the crystal and still carry more. H, B, C, N and O were made to travel only as interstitials. Guests weren't tried inside the liner or cap. This sort missed its lab check, of activation energies along wires' interfaces. Differences between liners or caps were off by 0.39 eV, or 128% of their measured size. Real liners and caps are often amorphous, and ours are crystals."], "members": [{"member": "coincidence interface of Mo(001) with TiN(001)", "r²SCAN": 2.89, "PBEsol": 2.9, "RPBE": 2.5}, {"member": "coincidence interface of Mo(110) with Si-terminated 3C-SiC(111)", "note": "For Sn in place of Mo, with one Mo vacancy, at the interface: its highest hop along [-111] moves 4 atoms at once, by 9.7 Å in all, in a cell only 8.2 Å wide, so its barrier may depend on that width. ", "r²SCAN": 2.86, "PBEsol": 2.94, "RPBE": 2.78}, {"member": "coincidence interface of Mo(110) with Ta-terminated WC-type TaN(0001)", "r²SCAN": 4.24, "PBEsol": 4.14, "RPBE": 3.88}, {"member": "coincidence interface of Mo(110) with Ti-terminated TiN(111)", "r²SCAN": 4.04, "PBEsol": 3.88, "RPBE": 3.6}, {"member": "coincidence interface of Mo(110) with β-Si3N4(0001)", "r²SCAN": 4.37, "PBEsol": 4.6, "RPBE": 4.04}], "agreement": {"margin": 0.05, "all methods": {"on_each_member's_sign": {"agree": 5, "disagree": 0}, "on_each_pair's_order": {"agree": 9, "disagree": 0, "too_close_to_tell": 1}}, "PBEsol against r²SCAN": {"on_each_member's_sign": {"agree": 5, "disagree": 0}, "on_each_pair's_order": {"agree": 9, "disagree": 0, "too_close_to_tell": 1}, "mean_difference": 0.012, "mean_absolute_difference_as_percent_of_the_mean_size": 3.2, "mean_absolute_difference_in_changes_between_members_as_percent_of_their_mean_size": 22.0}, "RPBE against r²SCAN": {"on_each_member's_sign": {"agree": 5, "disagree": 0}, "on_each_pair's_order": {"agree": 9, "disagree": 0, "too_close_to_tell": 1}, "mean_difference": -0.32, "mean_absolute_difference_as_percent_of_the_mean_size": 8.7, "mean_absolute_difference_in_changes_between_members_as_percent_of_their_mean_size": 17.8}}}, {"quantity": "segregation energy of the lowest state, in eV (negative where it's bound)", "methods_and_checks": ["r²SCAN forms and saddles in the DFT code, from a learned potential's search, with the other methods as single points on those structures, scaled to their own lattices. They're at 0 K, with one defect in a small periodic cell. Each activation energy counts from the lowest state in its own cell, so an interface that binds the mover can have a higher one than the crystal and still carry more. H, B, C, N and O were made to travel only as interstitials. Guests weren't tried inside the liner or cap. This sort missed its lab check, of activation energies along wires' interfaces. Differences between liners or caps were off by 0.39 eV, or 128% of their measured size. Real liners and caps are often amorphous, and ours are crystals."], "members": [{"member": "coincidence interface of Mo(001) with TiN(001)", "r²SCAN": -1.32, "PBEsol": -1.29, "RPBE": -1.21}, {"member": "coincidence interface of Mo(110) with Si-terminated 3C-SiC(111)", "note": "For Sn in place of Mo, with one Mo vacancy, at the interface: its highest hop along [-111] moves 4 atoms at once, by 9.7 Å in all, in a cell only 8.2 Å wide, so its barrier may depend on that width. ", "r²SCAN": -0.24, "PBEsol": -0.23, "RPBE": -0.35}, {"member": "coincidence interface of Mo(110) with Ta-terminated WC-type TaN(0001)", "r²SCAN": -0.46, "PBEsol": -0.43, "RPBE": -0.4}, {"member": "coincidence interface of Mo(110) with Ti-terminated TiN(111)", "r²SCAN": -0.75, "PBEsol": -0.74, "RPBE": -0.7}, {"member": "coincidence interface of Mo(110) with β-Si3N4(0001)", "r²SCAN": -1.11, "PBEsol": -1.05, "RPBE": -1.13}], "agreement": {"margin": 0.05, "all methods": {"on_each_member's_sign": {"agree": 5, "disagree": 0}, "on_each_pair's_order": {"agree": 9, "disagree": 0, "too_close_to_tell": 1}}, "PBEsol against r²SCAN": {"on_each_member's_sign": {"agree": 5, "disagree": 0}, "on_each_pair's_order": {"agree": 10, "disagree": 0}, "mean_difference": 0.028, "mean_absolute_difference_as_percent_of_the_mean_size": 3.6, "mean_absolute_difference_in_changes_between_members_as_percent_of_their_mean_size": 4.3}, "RPBE against r²SCAN": {"on_each_member's_sign": {"agree": 5, "disagree": 0}, "on_each_pair's_order": {"agree": 9, "disagree": 0, "too_close_to_tell": 1}, "mean_difference": 0.018, "mean_absolute_difference_as_percent_of_the_mean_size": 9.0, "mean_absolute_difference_in_changes_between_members_as_percent_of_their_mean_size": 18.5}}}, {"quantity": "activation energy in the easiest direction less the perfect crystal's, in eV", "methods_and_checks": ["r²SCAN forms and saddles in the DFT code, from a learned potential's search, with the other methods as single points on those structures, scaled to their own lattices. They're at 0 K, with one defect in a small periodic cell. Each activation energy counts from the lowest state in its own cell, so an interface that binds the mover can have a higher one than the crystal and still carry more. H, B, C, N and O were made to travel only as interstitials. Guests weren't tried inside the liner or cap. This sort missed its lab check, of activation energies along wires' interfaces. Differences between liners or caps were off by 0.39 eV, or 128% of their measured size. Real liners and caps are often amorphous, and ours are crystals."], "members": [{"member": "coincidence interface of Mo(001) with TiN(001)", "r²SCAN": -1.27, "PBEsol": -1.09, "RPBE": -1.22}, {"member": "coincidence interface of Mo(110) with Si-terminated 3C-SiC(111)", "note": "For Sn in place of Mo, with one Mo vacancy, at the interface: its highest hop along [-111] moves 4 atoms at once, by 9.7 Å in all, in a cell only 8.2 Å wide, so its barrier may depend on that width. ", "r²SCAN": -1.29, "PBEsol": -1.05, "RPBE": -0.94}, {"member": "coincidence interface of Mo(110) with Ta-terminated WC-type TaN(0001)", "r²SCAN": 0.09, "PBEsol": 0.15, "RPBE": 0.16}, {"member": "coincidence interface of Mo(110) with Ti-terminated TiN(111)", "r²SCAN": -0.12, "PBEsol": -0.11, "RPBE": -0.12}, {"member": "coincidence interface of Mo(110) with β-Si3N4(0001)", "r²SCAN": 0.22, "PBEsol": 0.6, "RPBE": 0.33}], "agreement": {"margin": 0.05, "all methods": {"on_each_member's_sign": {"agree": 5, "disagree": 0}, "on_each_pair's_order": {"agree": 9, "disagree": 0, "too_close_to_tell": 1}}, "PBEsol against r²SCAN": {"on_each_member's_sign": {"agree": 5, "disagree": 0}, "on_each_pair's_order": {"agree": 9, "disagree": 0, "too_close_to_tell": 1}, "mean_difference": 0.174, "mean_absolute_difference_as_percent_of_the_mean_size": 29.1, "mean_absolute_difference_in_changes_between_members_as_percent_of_their_mean_size": 21.0}, "RPBE against r²SCAN": {"on_each_member's_sign": {"agree": 5, "disagree": 0}, "on_each_pair's_order": {"agree": 9, "disagree": 0, "too_close_to_tell": 1}, "mean_difference": 0.116, "mean_absolute_difference_as_percent_of_the_mean_size": 19.4, "mean_absolute_difference_in_changes_between_members_as_percent_of_their_mean_size": 17.4}}}, {"quantity": "activation energy of that mover's dilute flux in the easiest direction less the perfect crystal's, in eV (with the segregation energy counted)", "methods_and_checks": ["r²SCAN forms and saddles in the DFT code, from a learned potential's search, with the other methods as single points on those structures, scaled to their own lattices. They're at 0 K, with one defect in a small periodic cell. Each activation energy counts from the lowest state in its own cell, so an interface that binds the mover can have a higher one than the crystal and still carry more. H, B, C, N and O were made to travel only as interstitials. Guests weren't tried inside the liner or cap. This sort missed its lab check, of activation energies along wires' interfaces. Differences between liners or caps were off by 0.39 eV, or 128% of their measured size. Real liners and caps are often amorphous, and ours are crystals."], "members": [{"member": "coincidence interface of Mo(001) with TiN(001)", "r²SCAN": -2.59, "PBEsol": -2.38, "RPBE": -2.43}, {"member": "coincidence interface of Mo(110) with Si-terminated 3C-SiC(111)", "note": "For Sn in place of Mo, with one Mo vacancy, at the interface: its highest hop along [-111] moves 4 atoms at once, by 9.7 Å in all, in a cell only 8.2 Å wide, so its barrier may depend on that width. ", "r²SCAN": -1.53, "PBEsol": -1.28, "RPBE": -1.28}, {"member": "coincidence interface of Mo(110) with Ta-terminated WC-type TaN(0001)", "r²SCAN": -0.37, "PBEsol": -0.28, "RPBE": -0.24}, {"member": "coincidence interface of Mo(110) with Ti-terminated TiN(111)", "r²SCAN": -0.87, "PBEsol": -0.86, "RPBE": -0.82}, {"member": "coincidence interface of Mo(110) with β-Si3N4(0001)", "r²SCAN": -0.9, "PBEsol": -0.45, "RPBE": -0.8}], "agreement": {"margin": 0.05, "all methods": {"on_each_member's_sign": {"agree": 5, "disagree": 0}, "on_each_pair's_order": {"agree": 9, "disagree": 0, "too_close_to_tell": 1}}, "PBEsol against r²SCAN": {"on_each_member's_sign": {"agree": 5, "disagree": 0}, "on_each_pair's_order": {"agree": 9, "disagree": 0, "too_close_to_tell": 1}, "mean_difference": 0.202, "mean_absolute_difference_as_percent_of_the_mean_size": 16.1, "mean_absolute_difference_in_changes_between_members_as_percent_of_their_mean_size": 20.4}, "RPBE against r²SCAN": {"on_each_member's_sign": {"agree": 5, "disagree": 0}, "on_each_pair's_order": {"agree": 9, "disagree": 0, "too_close_to_tell": 1}, "mean_difference": 0.138, "mean_absolute_difference_as_percent_of_the_mean_size": 11.0, "mean_absolute_difference_in_changes_between_members_as_percent_of_their_mean_size": 9.0}}}]}